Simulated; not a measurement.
{"formula": "FeIrS4", "space_group": "P2_1/c", "property": "Bader charges", "method": {"name": "r²SCAN, with Bader's analysis of the density", "program": "our DFT code", "known_error": "In our tests on over 100 crystals, our DFT code's and VASP's mean charges of an element differed by 0.01 e in the median, and by about 0.3 e at most, in perchlorates, where our DFT code's match a calculation with all the electrons."}, "notes": ["A Bader charge is not an oxidation state: in a salt it's usually smaller, and in an alloy it also counts how the atoms share the space.", "Our own script averages the atoms' charges, and gives any maximum of the density on a bond between two like atoms of a non-metal or metalloid to those atoms.", "Electrons between the atoms, as in an electride, count as an atom's unless the density has a maximum there.", "The values leave out spin–orbit coupling.", "The remaining notes are on the crystal's structure and ground state.", "Without a U, r²SCAN can turn an insulating sulfide or selenide with moments into a metal, as r²SCAN did GaV₄S₈ in our tests, though most such metals had no gap in HSE06 either."], "caution": "The crystal's structure or ground state is in some doubt; see the notes after the results.", "structure": {"cell": {"a": 5.554, "b": 5.546, "c": 5.556, "beta": 90.54}, "sites": [["Fe", "2a", 0, 0, 0], ["Ir", "2d", 0.5, 0, 0.5], ["S", "4e", 0.1121, 0.1261, 0.626], ["S", "4e", 0.3655, 0.6177, 0.6178]], "relaxed_in": "r²SCAN", "starting_structure": "a guess, made by putting other elements into a structure that a learned potential had relaxed, and scaling its cell"}, "values": {"mean_charges_e": {"Fe": 0.82, "Ir": 0.59, "S": -0.35}, "mean_basin_volumes_Å3": {"Fe": 9.2, "Ir": 14.8, "S": 15.4}}, "ground_state": {"method": "r²SCAN", "program": "our DFT code", "energy_above_hull_meV_per_atom": 82, "magnetic_order": "ferromagnetic", "kind_of_order_is_decided_in_this_method": false}, "notes_on_the_results": {"notes": ["The remaining notes are on the crystal's structure and ground state.", "The magnetic order is undecided, since the lowest states are too close to rank with confidence. DFT often gives a metal weak moments that the real one lacks, so this one's may not be real."]}, "run_times": {"this_property": ["Our DFT code, r²SCAN single point with Bader charges (12 atoms, 540 k-points, spin-polarised): 84 s on 16 vCPUs (Intel Xeon)."]}}